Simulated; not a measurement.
{"material": "Pm-3m RuAl(100) on R-3 Y₆WO₁₂(11-20)", "family": "metals on semiconductors and insulators", "design": {"substrate": "Y6WO12", "film": "RuAl", "fit": 1}, "method": "One abrupt interface between two stoichiometric slabs in vacuum, at 0 K, with the film strained to the substrate. Indices are on the axes of each space group's standard setting. Each crystal was relaxed beforehand in r²SCAN+rVV10 in VASP. The learned potential PET-MAD ranked its faces and endings, and with D3 chose the arrangement, and but for magnetic metals and some other magnets set the film's thinning and inner displacements and each slab's far face, which DFT holds as they are. r²SCAN+rVV10 in our DFT code (PAW, 480 eV, dipole correction) relaxed up to 6 Å on each side of the interface, and the same atoms of each slab alone, for up to three pairs of endings. The values are those of the pair with the highest work of separation less the cost of its two cuts, which is the potential's less what the bare slabs gain in DFT. Band edges are those of the unstrained bulk crystals in HSE06, plus any spin–orbit shift from r²SCAN in VASP, lined up by the atoms' potentials in each slab's middle, and followed to the interface along any field there.", "check_against_measurements": {"summary": "The barriers were compared with published measurements on 249 pairs, whatever face was measured and with a pair's two barriers related by its measured gap, and were 0.45 eV off for electrons and 0.53 for holes (root mean square), with the largest misses on wide gaps. Their differences between two substrates under one metal beat predicting none, though for electrons only narrowly without the gaps of over 5 eV, but those between two metals on one substrate didn't: they were 0.44 eV off against 0.38, though 70% of those measured at 0.2 eV or more had the right sign. The works were compared with those of 62 pairs, mostly from liquid drops on ceramics or glass and then raised by 28% (the median by which the solid metals' calculated surface energies exceed their liquids' measured surface tensions), and were 0.76 J/m² too high on average, most of all on nitrides, SiC and diamond, and their differences were worse than predicting none (1.04 against 0.54 J/m²). The dipole is unchecked. Where two metals' barriers were calculated to differ by 0.65 eV or more, the measured difference was typically a third of that, so a ranking of metals is the calculation's, and may not hold in real contacts. The 25 electron barriers that were calculated at 0.6 eV or less, with 1.5 eV or more for holes, were 0.5 eV too low on average. About a fifth of the library was added after this comparison: most of its magnets, ordered alloys and semimetals, every crystal of over 24 atoms, and those with Pr, Nd or a noble gas. Eleven electron barriers with those metals, seven of them Cr's, were then 0.77 eV off, or 0.43 without Cr on BN, which was 2.2 eV too low. Three more were stopped unfinished.", "properties": {"electron barrier": {"bar": "missed, with an error in a change of substrate of 0.63 eV, against a bar of 0.40 and 1.31 for predicting no change", "least_change_taken_as_resolved": "0.65 eV"}, "hole barrier": {"bar": "missed, with an error in a change of substrate of 0.80 eV, against a bar of 0.40 and 1.71 for predicting no change", "least_change_taken_as_resolved": "0.8 eV"}}, "failed": {"a barrier's change between two metals on one substrate": "an error of 0.44 eV, against a bar of 0.40 and 0.38 for predicting no change", "work of separation": "an error in a change of 1.04 J/m², against a bar of 0.45 and 0.54 for predicting no change"}}, "known_limit": "Against measurements of liquid metals on crystals with a gap, this method's works of separation did worse than predicting no change. They are those of ideal, clean faces, and can be many times the measured ones, above all on diamond, SiC and nitrides.", "warnings": ["Nothing tests how far the two crystals would react in time, or whether this interface could be grown. Other faces, endings or oxygen contents can give very different values."], "substrate": {"formula": "Y6WO12", "space_group": "R-3", "lattice_lengths_A": [9.737, 9.737, 9.293], "face": "(11-20)", "cells_in_the_ending": 1, "outer_planes_before_relaxing": "YO, YO at 0.8 Å, O₂ at 1.1 Å, YO at 1.5 Å", "on_the_relaxed_bare_face": "each element's outermost atom lies at a depth of 0.0 Å for O, 0.0 Å for Y and 2.0 Å for W", "hse06_gap_eV": 4.42, "r2scan_rvv10_gap_without_spin_orbit_coupling_eV": 3.46, "spin_orbit_coupling_included": true, "bare_ionisation_energy_eV": 5.15, "bare_electron_affinity_eV": 0.74}, "film": {"formula": "RuAl", "space_group": "Pm-3m", "lattice_lengths_A": [2.979, 2.979, 2.979], "face": "(100)", "cells_in_the_ending": 1, "outer_planes_before_relaxing": "Ru, Al at 1.5 Å, Ru at 3.0 Å", "on_the_relaxed_bare_face": "each element's outermost atom lies at a depth of 0.0 Å for Ru and 1.5 Å for Al", "note": "The lattice lengths are the unstrained crystal's, and the bare levels the strained film's.", "bare_work_function_eV": 4.61}, "fit": "12 cells of RuAl(100) on 2 of Y₆WO₁₂(11-20), with [013] along [0001], in 104.5 Å² and 248 atoms; the film is strained by +1.9% and −3.7% in the plane and +1.3% along its normal", "values": {"electron_barrier_eV": 0.95, "hole_barrier_eV": 3.46, "work_of_separation_J_per_m2": 1.65, "shortest_distance_across_A": 2.0, "interface_dipole_eV": 2.93}, "standard_errors": {}, "definitions": {"electron_barrier_eV": "The substrate's conduction edge less the Fermi level.", "hole_barrier_eV": "The Fermi level less the substrate's valence edge.", "work_of_separation_J_per_m2": "The energy to part the interface into two relaxed slabs, with the film still strained.", "shortest_distance_across_A": "The shortest distance between an atom of the substrate and one of the film.", "interface_dipole_eV": "How far joining raises the film's levels against the substrate's, from where a common vacuum level puts them."}, "search": ["the learned potential PET-MAD, with D3's dispersion, relaxed 32 placings of 2 pairs of endings, and has a work of separation of 1.71 J/m² for this one", "Y₆WO₁₂ ends, before relaxing and in one cell of its face, in YO, YO at 0.8 Å, O₂ at 1.1 Å, YO at 1.5 Å", "RuAl ends, before relaxing and in one cell of its face, in Ru, Al at 1.5 Å, Ru at 3.0 Å"], "other_endings": ["in the same DFT with RuAl ending in Al, Ru at 1.5 Å, Al at 3.0 Å, which ranks 0.58 J/m² behind: electron barrier 0.14 eV, hole barrier 4.27 eV, dipole +2.30 eV and work of separation 1.10 J/m², with a bare work function of 3.18 eV for RuAl and Al–O nearest across (its joined cell's furthest atom, of Y, moved 1.40 Å; less sure, for charge in r²SCAN's own bands and a rearranged joined cell)"], "bonding": "shortest distance across 2.00 Å (Ru–O, the film's atom first); contacts within 1.17 times their covalent radii and 0.7 Å of both atoms' shortest: Ru–O 7.7 per nm² at 2.00–2.30 Å, Ru–Y 4.8 per nm² at 2.64–3.09 Å, Al–Y 1.9 per nm² at 3.29–3.44 Å", "structure": {"cell_A": [[4.485, 8.139, 0.0], [-8.352, 8.139, 0.0], [0.0, 0.0, 44.8]], "symbols": "Y O O Y O O Y O O W O O Y O O Y O O Y Y O O Y O O Y O O W O O Y O O Y O O Y Y O O Y O O Y O O W O O Y O O Y O O Y Y O O Y O O Y O O W O O Y O O Y O O Y Y O O Y O O Y O O W O O Y O O Y O O Y Y O O Y O O Y O O W O O Y O O Y O O Y Y O O Y O O Y O O W O O Y O O Y O O Y Y O O Y O O Y O O W O O Y O O Y O O Y Al Ru Al Ru Al Ru Al Ru Al Ru Al Ru Al Ru Al Ru Al Ru Al Ru Al Ru Al Ru Al Ru Al Ru Al Ru Al Ru Al Ru Al Ru Al Ru Al Ru Al Ru Al Ru Al Ru Al Ru Al Ru Al Ru Al Ru Al Ru Al Ru Al Ru Al Ru Al Ru Al Ru Al Ru Al Ru Al Ru Al Ru Al Ru Al Ru Al Ru Al Ru Al Ru Al Ru Al Ru Al Ru Al Ru Al Ru Al Ru", "substrate_atoms": 152, "positions_from_the_learned_potential_A": [[-4.29, 9.08, 7.12], [1.24, 7.07, 7.12], [-3.29, 10.96, 7.84], [-0.73, 7.63, 8.01], [-6.14, 9.61, 7.86], [-3.49, 13.68, 8.13], [2.58, 5.82, 8.41], [3.51, 8.03, 8.3], [0.83, 4.33, 8.77], [-0.94, 4.03, 9.15], [-4.84, 12.11, 9.72], [-7.22, 8.24, 10.03], [-6.39, 10.44, 9.95], [-0.37, 2.58, 10.35], [2.26, 6.58, 10.35], [-2.91, 8.5, 10.67], [-0.83, 5.13, 10.85], [-4.92, 9.09, 11.18], [0.32, 7.11, 11.5], [-5.1, 13.2, 11.75], [-6.31, 11.26, 12.02], [-4.08, 15.2, 12.45], [0.03, 3.76, 12.6], [1.28, 5.66, 12.81], [-2.5, 9.64, 12.97], [-4.87, 10.0, 13.22], [-4.01, 12.11, 13.27], [-6.49, 8.31, 13.53], [-1.93, 8.14, 14.05], [2.63, 7.97, 14.56], [0.14, 4.16, 14.82], [1.01, 6.28, 14.88], [-1.37, 6.64, 15.13], [-5.14, 10.62, 15.29], [-3.89, 12.52, 15.49], [0.22, 1.07, 15.64], [2.46, 5.01, 16.07], [1.28, 3.07, 16.32], [-4.18, 9.14, 16.64], [1.06, 7.2, 16.9], [-3.12, 11.14, 17.32], [-0.94, 7.83, 17.47], [-6.11, 9.73, 17.67], [-3.46, 13.71, 17.83], [2.51, 5.93, 18.09], [3.37, 8.04, 18.14], [0.89, 4.24, 18.4], [-0.97, 4.07, 18.92], [-4.76, 12.04, 19.43], [-7.24, 8.23, 19.69], [-6.38, 10.35, 19.75], [-0.4, 2.57, 20.0], [2.24, 6.55, 20.16], [-2.93, 8.45, 20.36], [-0.75, 5.14, 20.51], [-4.9, 9.08, 21.09], [0.29, 7.13, 21.18], [-5.18, 13.2, 21.56], [-6.3, 11.25, 21.84], [-3.84, 15.2, 22.21], [-0.04, 3.69, 22.23], [1.19, 5.59, 22.54], [-2.24, 9.86, 23.22], [-4.69, 9.96, 23.09], [-3.98, 12.11, 23.08], [-6.6, 8.76, 23.73], [4.25, 8.16, 23.82], [2.52, 7.66, 23.98], [-0.01, 3.98, 24.47], [0.83, 6.14, 24.58], [-1.5, 6.25, 24.35], [-4.61, 10.35, 25.51], [-3.83, 12.69, 25.25], [-0.39, 1.15, 25.31], [2.36, 4.72, 25.36], [-6.9, 10.73, 25.28], [2.12, 9.08, 7.12], [-5.18, 7.07, 7.12], [-1.36, 2.82, 7.84], [-7.15, 7.63, 8.01], [0.28, 9.61, 7.86], [-1.55, 5.54, 8.13], [-3.84, 5.82, 8.41], [-2.9, 8.03, 8.3], [-1.1, 12.47, 8.77], [-2.88, 12.17, 9.15], [-2.91, 3.97, 9.72], [-0.8, 8.24, 10.03], [0.03, 10.44, 9.95], [-2.3, 10.72, 10.35], [-4.16, 6.58, 10.35], [3.51, 8.5, 10.67], [-2.77, 13.27, 10.85], [1.5, 9.09, 11.18], [-6.1, 7.11, 11.5], [-3.17, 5.06, 11.75], [0.11, 11.26, 12.02], [-2.15, 7.07, 12.45], [-1.91, 11.9, 12.6], [-5.14, 5.66, 12.81], [-0.56, 1.5, 12.97], [1.55, 10.0, 13.22], [-2.08, 3.97, 13.27], [-0.08, 8.31, 13.53], [-8.35, 8.14, 14.05], [-3.79, 7.97, 14.56], [-1.79, 12.3, 14.82], [-5.41, 6.28, 14.88], [-3.31, 14.77, 15.13], [1.27, 10.62, 15.29], [-1.96, 4.38, 15.49], [-1.72, 9.21, 15.64], [-3.96, 5.01, 16.07], [-0.65, 11.21, 16.32], [2.23, 9.14, 16.64], [-5.36, 7.2, 16.9], [-1.18, 3.0, 17.32], [-7.36, 7.83, 17.47], [0.31, 9.73, 17.67], [-1.53, 5.57, 17.83], [-3.91, 5.93, 18.09], [-3.05, 8.04, 18.14], [-1.04, 12.38, 18.4], [-2.9, 12.21, 18.92], [-2.82, 3.9, 19.43], [-0.82, 8.23, 19.69], [0.04, 10.35, 19.75], [-2.34, 10.71, 20.0], [-4.18, 6.55, 20.16], [3.49, 8.45, 20.36], [-2.68, 13.28, 20.51], [1.47, 9.08, 20.95], [-6.1, 7.15, 21.16], [-3.23, 5.08, 21.5], [0.04, 11.29, 21.77], [-2.09, 7.14, 21.96], [-1.9, 12.03, 22.31], [-5.23, 5.76, 22.65], [-0.69, 1.44, 22.6], [1.48, 9.89, 22.98], [-2.17, 3.83, 22.92], [-0.1, 8.22, 23.3], [-1.99, 7.92, 23.74], [-3.84, 7.91, 23.81], [-1.65, 12.56, 24.82], [-5.55, 6.69, 24.7], [-3.37, 14.91, 25.02], [1.06, 10.57, 25.13], [-2.18, 4.27, 25.09], [-1.78, 8.46, 25.52], [-3.98, 5.6, 25.85], [-1.1, 10.54, 25.35], [0.93, 8.8, 37.68], [0.88, 6.76, 36.39], [0.93, 8.8, 34.83], [0.88, 6.77, 33.36], [0.93, 8.83, 31.89], [0.9, 6.83, 30.42], [1.07, 8.85, 28.91], [0.7, 6.73, 27.59], [-1.16, 10.84, 37.68], [-1.21, 8.8, 36.39], [-1.16, 10.83, 34.83], [-1.21, 8.8, 33.36], [-1.18, 10.85, 31.86], [-1.21, 8.83, 30.3], [-1.13, 10.81, 28.61], [-1.09, 8.35, 27.41], [-3.45, 4.73, 37.68], [0.98, 10.83, 36.39], [-3.45, 4.73, 34.83], [0.98, 10.84, 33.36], [-3.51, 4.73, 31.88], [0.91, 10.84, 30.37], [-3.45, 4.64, 28.78], [1.13, 10.68, 27.31], [-1.26, 6.77, 37.68], [-1.31, 4.73, 36.39], [-1.26, 6.76, 34.83], [-1.31, 4.73, 33.36], [-1.28, 6.8, 31.88], [-1.36, 4.7, 30.49], [-1.38, 6.67, 29.11], [-1.02, 4.72, 27.6], [-3.25, 12.87, 37.68], [-3.3, 10.83, 36.39], [-3.24, 12.87, 34.83], [-3.3, 10.84, 33.36], [-3.22, 12.86, 31.86], [-3.26, 10.87, 30.28], [-3.29, 12.89, 28.62], [-3.43, 10.75, 27.33], [-5.54, 6.77, 37.68], [-1.11, 12.87, 36.39], [-5.54, 6.76, 34.83], [-1.11, 12.87, 33.36], [-5.56, 6.74, 31.86], [-1.12, 12.87, 30.22], [-5.55, 6.79, 28.65], [-1.0, 12.91, 27.05], [-3.35, 8.8, 37.68], [-3.4, 6.76, 36.39], [-3.35, 8.8, 34.83], [-3.4, 6.77, 33.36], [-3.33, 8.82, 31.84], [-3.48, 6.74, 30.35], [-3.37, 8.78, 28.85], [-3.3, 6.66, 27.37], [3.02, 6.77, 37.68], [-5.39, 12.87, 36.39], [3.02, 6.76, 34.83], [-5.38, 12.87, 33.36], [3.05, 6.77, 31.88], [-5.34, 12.92, 30.34], [3.14, 6.9, 28.82], [2.41, 5.01, 27.37], [-7.63, 8.8, 37.68], [-3.19, 14.9, 36.39], [-7.63, 8.8, 34.83], [-3.19, 14.9, 33.36], [-7.6, 8.75, 31.88], [-3.15, 14.85, 30.31], [-7.5, 8.71, 28.9], [-3.24, 14.97, 27.24], [-5.44, 10.84, 37.68], [-5.49, 8.8, 36.39], [-5.44, 10.83, 34.83], [-5.49, 8.8, 33.36], [-5.4, 10.84, 31.85], [-5.46, 8.79, 30.35], [-5.42, 10.91, 28.89], [-5.4, 9.03, 27.31], [-1.36, 2.7, 37.68], [3.07, 8.8, 36.39], [-1.36, 2.7, 34.83], [3.07, 8.8, 33.36], [-1.39, 2.67, 31.91], [3.12, 8.79, 30.39], [-1.51, 2.69, 29.04], [3.47, 9.09, 27.27], [0.83, 4.73, 37.68], [0.78, 2.69, 36.39], [0.83, 4.73, 34.83], [0.78, 2.7, 33.36], [0.85, 4.74, 31.91], [0.79, 2.65, 30.44], [0.8, 4.76, 29.23], [0.6, 2.77, 27.75]], "relaxed_positions_A": [[-4.29, 9.08, 7.12], [1.24, 7.07, 7.12], [-3.29, 10.96, 7.84], [-0.73, 7.63, 8.01], [-6.14, 9.61, 7.86], [-3.49, 13.68, 8.13], [2.58, 5.82, 8.41], [3.51, 8.03, 8.3], [0.83, 4.33, 8.77], [-0.94, 4.03, 9.15], [-4.84, 12.11, 9.72], [-7.22, 8.24, 10.03], [-6.39, 10.44, 9.95], [-0.37, 2.58, 10.35], [2.26, 6.58, 10.35], [-2.91, 8.5, 10.67], [-0.83, 5.13, 10.85], [-4.92, 9.09, 11.18], [0.32, 7.11, 11.5], [-5.1, 13.2, 11.75], [-6.31, 11.26, 12.02], [-4.08, 15.2, 12.45], [0.03, 3.76, 12.6], [1.28, 5.66, 12.81], [-2.5, 9.64, 12.97], [-4.87, 10.0, 13.22], [-4.01, 12.11, 13.27], [-6.49, 8.31, 13.53], [-1.93, 8.14, 14.05], [2.63, 7.97, 14.56], [0.14, 4.16, 14.82], [1.01, 6.28, 14.88], [-1.37, 6.64, 15.13], [-5.14, 10.62, 15.29], [-3.89, 12.52, 15.49], [0.22, 1.07, 15.64], [2.46, 5.01, 16.07], [1.28, 3.07, 16.32], [-4.18, 9.14, 16.64], [1.06, 7.2, 16.9], [-3.12, 11.14, 17.32], [-0.94, 7.83, 17.47], [-6.11, 9.73, 17.67], [-3.46, 13.71, 17.83], [2.51, 5.93, 18.09], [3.37, 8.04, 18.14], [0.89, 4.24, 18.4], [-0.97, 4.07, 18.92], [-4.76, 12.04, 19.43], [-7.24, 8.23, 19.69], [-6.38, 10.35, 19.75], [-0.4, 2.57, 20.0], [2.24, 6.55, 20.16], [-2.93, 8.45, 20.36], [-0.75, 5.14, 20.51], [-4.9, 9.09, 21.04], [0.29, 7.13, 21.2], [-5.19, 13.2, 21.57], [-6.32, 11.24, 21.83], [-3.87, 15.19, 22.17], [-0.05, 3.7, 22.25], [1.19, 5.6, 22.54], [-2.26, 9.83, 23.16], [-4.7, 9.95, 23.08], [-3.99, 12.1, 23.06], [-6.58, 8.69, 23.66], [4.28, 8.15, 23.81], [2.53, 7.69, 23.99], [-0.01, 3.99, 24.48], [0.83, 6.19, 24.57], [-1.5, 6.25, 24.36], [-4.63, 10.41, 25.4], [-3.84, 12.64, 25.23], [-0.33, 1.16, 25.28], [2.36, 4.78, 25.35], [-6.89, 10.77, 25.3], [2.12, 9.08, 7.12], [-5.18, 7.07, 7.12], [-1.36, 2.82, 7.84], [-7.15, 7.63, 8.01], [0.28, 9.61, 7.86], [-1.55, 5.54, 8.13], [-3.84, 5.82, 8.41], [-2.9, 8.03, 8.3], [-1.1, 12.47, 8.77], [-2.88, 12.17, 9.15], [-2.91, 3.97, 9.72], [-0.8, 8.24, 10.03], [0.03, 10.44, 9.95], [-2.3, 10.72, 10.35], [-4.16, 6.58, 10.35], [3.51, 8.5, 10.67], [-2.77, 13.27, 10.85], [1.5, 9.09, 11.18], [-6.1, 7.11, 11.5], [-3.17, 5.06, 11.75], [0.11, 11.26, 12.02], [-2.15, 7.07, 12.45], [-1.91, 11.9, 12.6], [-5.14, 5.66, 12.81], [-0.56, 1.5, 12.97], [1.55, 10.0, 13.22], [-2.08, 3.97, 13.27], [-0.08, 8.31, 13.53], [-8.35, 8.14, 14.05], [-3.79, 7.97, 14.56], [-1.79, 12.3, 14.82], [-5.41, 6.28, 14.88], [-3.31, 14.77, 15.13], [1.27, 10.62, 15.29], [-1.96, 4.38, 15.49], [-1.72, 9.21, 15.64], [-3.96, 5.01, 16.07], [-0.65, 11.21, 16.32], [2.23, 9.14, 16.64], [-5.36, 7.2, 16.9], [-1.18, 3.0, 17.32], [-7.36, 7.83, 17.47], [0.31, 9.73, 17.67], [-1.53, 5.57, 17.83], [-3.91, 5.93, 18.09], [-3.05, 8.04, 18.14], [-1.04, 12.38, 18.4], [-2.9, 12.21, 18.92], [-2.82, 3.9, 19.43], [-0.82, 8.23, 19.69], [0.04, 10.35, 19.75], [-2.34, 10.71, 20.0], [-4.18, 6.55, 20.16], [3.49, 8.45, 20.36], [-2.68, 13.28, 20.51], [1.47, 9.08, 20.94], [-6.11, 7.17, 21.2], [-3.25, 5.08, 21.52], [0.04, 11.29, 21.77], [-2.09, 7.13, 21.96], [-1.9, 12.02, 22.34], [-5.2, 5.75, 22.63], [-0.67, 1.44, 22.58], [1.51, 9.88, 22.99], [-2.17, 3.83, 22.92], [-0.09, 8.23, 23.31], [-2.0, 7.91, 23.74], [-3.86, 7.88, 23.81], [-1.67, 12.5, 24.7], [-5.54, 6.63, 24.67], [-3.35, 14.86, 24.95], [1.07, 10.58, 25.11], [-2.16, 4.26, 25.1], [-1.81, 8.47, 25.52], [-3.98, 5.57, 25.91], [-1.08, 10.52, 25.34], [0.93, 8.8, 37.7], [0.88, 6.77, 36.41], [0.93, 8.8, 34.85], [0.88, 6.77, 33.38], [0.93, 8.83, 31.91], [0.91, 6.85, 30.44], [1.05, 8.86, 28.93], [0.68, 6.74, 27.61], [-1.15, 10.84, 37.7], [-1.21, 8.8, 36.41], [-1.15, 10.84, 34.85], [-1.21, 8.8, 33.38], [-1.18, 10.86, 31.89], [-1.2, 8.83, 30.34], [-1.13, 10.78, 28.62], [-1.12, 8.37, 27.43], [-3.45, 4.74, 37.7], [0.98, 10.84, 36.41], [-3.45, 4.73, 34.85], [0.99, 10.84, 33.38], [-3.5, 4.73, 31.91], [0.9, 10.86, 30.38], [-3.43, 4.63, 28.77], [1.12, 10.66, 27.31], [-1.26, 6.77, 37.7], [-1.31, 4.73, 36.41], [-1.26, 6.77, 34.85], [-1.31, 4.73, 33.38], [-1.27, 6.8, 31.91], [-1.35, 4.69, 30.5], [-1.36, 6.68, 29.16], [-1.0, 4.73, 27.62], [-3.24, 12.87, 37.7], [-3.29, 10.84, 36.41], [-3.24, 12.87, 34.85], [-3.29, 10.84, 33.38], [-3.22, 12.86, 31.9], [-3.22, 10.89, 30.3], [-3.33, 12.88, 28.62], [-3.42, 10.71, 27.34], [-5.54, 6.77, 37.7], [-1.1, 12.87, 36.41], [-5.54, 6.77, 34.85], [-1.1, 12.87, 33.38], [-5.56, 6.75, 31.89], [-1.11, 12.88, 30.2], [-5.57, 6.82, 28.66], [-1.02, 12.9, 27.14], [-3.35, 8.8, 37.7], [-3.4, 6.77, 36.41], [-3.34, 8.8, 34.85], [-3.4, 6.77, 33.38], [-3.33, 8.82, 31.86], [-3.5, 6.72, 30.35], [-3.35, 8.8, 28.91], [-3.23, 6.69, 27.39], [3.02, 6.77, 37.7], [-5.38, 12.87, 36.41], [3.02, 6.77, 34.85], [-5.38, 12.87, 33.38], [3.05, 6.78, 31.9], [-5.33, 12.93, 30.37], [3.13, 6.89, 28.84], [2.4, 4.99, 27.36], [-7.62, 8.8, 37.7], [-3.19, 14.91, 36.41], [-7.62, 8.8, 34.85], [-3.19, 14.91, 33.38], [-7.6, 8.75, 31.9], [-3.15, 14.83, 30.33], [-7.52, 8.66, 28.92], [-3.26, 14.95, 27.23], [-5.43, 10.84, 37.7], [-5.49, 8.8, 36.41], [-5.43, 10.84, 34.85], [-5.48, 8.8, 33.38], [-5.39, 10.85, 31.87], [-5.46, 8.8, 30.36], [-5.37, 10.94, 28.95], [-5.42, 9.06, 27.36], [-1.36, 2.7, 37.7], [3.07, 8.8, 36.41], [-1.36, 2.7, 34.85], [3.07, 8.8, 33.38], [-1.39, 2.67, 31.93], [3.13, 8.8, 30.4], [-1.55, 2.69, 29.03], [3.52, 9.13, 27.26], [0.83, 4.74, 37.7], [0.78, 2.7, 36.41], [0.83, 4.73, 34.85], [0.78, 2.7, 33.38], [0.86, 4.75, 31.93], [0.77, 2.65, 30.42], [0.82, 4.79, 29.26], [0.64, 2.75, 27.82]], "largest_force_eV_per_A": 0.062}, "run_times": ["structure search with the learned potential PET-MAD and D3 (248 atoms): 652 s on 16 vCPUs (AMD EPYC).", "r²SCAN+rVV10 potentials and edges of a bulk crystal in our DFT code (19 atoms): 6 s on 16 vCPUs (Intel Xeon).", "HSE06 band edges of a bulk crystal in our DFT code (19 atoms): 8 s on 60 vCPUs (AMD EPYC).", "r²SCAN+rVV10 relaxation of a slab in our DFT code, 5 runs (96 to 248 atoms): 84 to 1,419 s each on 16 vCPUs (Intel Xeon).", "r²SCAN+rVV10 single point of a slab in our DFT code, 2 runs (248 atoms): 430 to 842 s each on 60 vCPUs (AMD EPYC, Intel Xeon).", "r²SCAN+rVV10 single point of a slab in our DFT code, 3 runs (96 to 152 atoms): 82 to 587 s each on 16 vCPUs (Intel Xeon)."]}